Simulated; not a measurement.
{"formula": "Fr2K2OI2", "space_group": "I4/mmm", "property": "orbital make-up of the electronic states", "method": {"name": "r²SCAN+rVV10, with Löwdin's projections of the states", "program": "our DFT code", "known_error": "In our tests on 61 crystals, our DFT code and VASP agreed within 0.05 eV on a centre and 1 point on a share nine times in ten, but another choice of orbitals often changes a share by 10 to 60% of itself, and typically moves a centre by 0.1 eV, or by 0.3 for an early metal's d and 0.7 for a metal's p."}, "notes": ["Our DFT code projects the states on free atoms' orbitals, made orthogonal by Löwdin's method, and our own script averages over energy, so counts and shares are approximate.", "A shell's centre is the mean energy of the middle 80% of its filled states, over all its element's atoms, and its marks are the means around their 10% and 90% points. Its count includes its share of the bonds, so a formally empty shell has one too.", "What a shell has below the lowest energy that is counted, as in the 2s bands of N, O and F, is left out, so its count can be short.", "Energies are from the valence-band top, and states are counted down to −12 eV, or −17 for K 3p. A shell may have gaps between its marks, so its centre is a mean and needn't be a level. Weight in a distant band can pull a mark far out, and the centre too.", "The shares of the highest filled and the lowest empty state are means over any states that are degenerate with them. Those within 0.3 eV can differ, since a flatter band nearby can outweigh that state.", "These states are calculated without spin–orbit coupling, which would split I 5p.", "The remaining notes are on the crystal's structure and ground state.", "Nearly all the compounds of Fr from which the hull is built are copies of like elements' compounds, so a missing competing phase is likelier than usual.", "The gap in r²SCAN+rVV10 is typically 20 to 30% too narrow, by our tests."], "caution": "Some of these results are doubtful; see the notes after them.", "structure": {"cell": {"a": 5.486, "c": 18.712}, "sites": [["Fr", "4e", 0, 0, 0.1506], ["K", "4c", 0, 0.5, 0], ["O", "2a", 0, 0, 0], ["I", "4e", 0, 0, 0.3723]], "relaxed_in": "r²SCAN+rVV10", "starting_structure": "a guess, made by putting other elements into another crystal's structure, with its cell estimated from like compounds, by learned potentials and a fit to DFT's volumes"}, "values": {"filled_shells": {"K 3p": {"electrons_per_atom": 6.0, "centre_eV": -13.92, "lower_mark_eV": -14.2, "upper_mark_eV": -13.5}, "O 2p": {"electrons_per_atom": 5.4, "centre_eV": -0.28, "lower_mark_eV": -0.6, "upper_mark_eV": -0.1}, "I 5p": {"electrons_per_atom": 5.7, "centre_eV": -3.18, "lower_mark_eV": -3.5, "upper_mark_eV": -2.9}}, "shares_within_0.3_eV_of_the_valence_band_top_percent": {"O 2p": 89, "I 5p": 1, "the rest": 11}, "shares_within_0.3_eV_of_the_conduction_band_bottom_percent": {"I 5p": 2, "O 2p": 1, "the rest": 97}, "shares_of_the_highest_filled_state_percent": {"O 2p": 89, "I 5p": 1, "the rest": 11}, "shares_of_the_lowest_empty_state_percent": {"the rest": 100}}, "ground_state": {"method": "r²SCAN+rVV10", "program": "our DFT code", "energy_above_hull_meV_per_atom": 10, "magnetic_order": "none"}, "notes_on_the_results": {"notes": ["The highest energy at which K 3p holds most of the states is −13.40 eV, with no empty range between that and the next filled states.", "The rest of the states lies in shells that aren't named, such as most elements' outer s, or in no orbital, as between the atoms. At the conduction-band bottom it is so large that the named shells are a poor description. Most metals' empty p shells aren't projected on, so their neighbours' counts and shares take in part of that weight."]}, "run_times": {"this_property": ["Our DFT code, r²SCAN+rVV10 single point with density of states (7 atoms, 5×5×5 k-mesh, 11×11×11 k-mesh for the density of states): 43 s on 16 vCPUs (Intel Xeon)."]}}